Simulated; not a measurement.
{"series": "Clean interfaces of conductors with hcp Co(0001)", "what_changes": "the wire, with the strain and turn that fit the partner to it", "about": "These values are gathered from the members' own records, and the series may have further members that aren't given here. A pair of members is compared in the methods that have both. The methods disagree on it if two put it in opposite orders, each by more than any stated margin, and it's otherwise too close to tell if one is within that margin. Signs are counted likewise. A percentage is null where the mean size is within the margin. Agreement between methods doesn't show that they're right.", "quantities": [{"quantity": "the work of adhesion, in J/m²", "methods_and_checks": ["The other methods are single points on those structures, scaled to their own volumes of the wire. This sort missed its lab check, of works of adhesion. Differences between pairs were off by 1.35 J/m², or 143% of their measured size. Ours was the weakest of the one to three interfaces that we calculated for a pair. Those are at 0 K, and their bare faces can be far more reactive than real ones, while most measurements were made hot."], "members": [{"member": "coincidence interface of Al-terminated θ-CuAl2(001) with hcp Co(0001)"}, {"member": "coincidence interface of Al3Sc(111) with hcp Co(0001)"}, {"member": "coherent interface of Cu(111) with hcp Co(0001)"}, {"member": "coincidence interface of tetragonal MoSi2(110) with hcp Co(0001)"}, {"member": "coincidence interface of Rh(111) with hcp Co(0001)"}, {"member": "coincidence interface of RuAl(110) with hcp Co(0001)"}, {"member": "coincidence interface of Ru(0001) with hcp Co(0001)"}, {"member": "coincidence interface of Ir(111) with hcp Co(0001)"}, {"member": "coincidence interface of C54 TiSi2(001) with hcp Co(0001)"}, {"member": "coincidence interface of Mo(110) with hcp Co(0001)"}]}]}